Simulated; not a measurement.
{"series": "Adsorption of oxidants on bare MgO(100)", "what_changes": "the oxidant", "about": "These values are gathered from the members' own records, and the series may have further members that aren't given here. A pair of members is compared in the methods that have both. The methods disagree on it if two put it in opposite orders, each by more than any stated margin, and it's otherwise too close to tell if one is within that margin. Signs are counted likewise. A percentage is null where the mean size is within the margin. Agreement between methods doesn't show that they're right.", "quantities": [{"quantity": "adsorption energy, in eV", "methods_and_checks": ["Plane-wave PAW DFT, with one adsorbate in a periodic slab's cell. A learned potential proposed the poses, r²SCAN+rVV10 relaxed the best, and the other functionals took its lowest structure, which they relaxed again on metals and left as it was elsewhere, so another form may be lower in them. Each value is for the lowest structure found in which the adsorbate stays whole, counted from the clean slab and the free adsorbate, and is negative for binding. A member that reacted in every start, or in effect in its lowest structure, is missing. Reactions weren't searched for and no barrier was calculated, so a member with no remark on a lower product may be only metastable too. Members can also differ in their cell, as each one's coverage shows, and unlike surfaces in their slab's thickness and in how fully they're ended."], "members": [{"member": "H2O", "note": "0.7 per nm²; O bonded to the surface's Mg at 2.19 Å, hydrogen-bonded", "r²SCAN+rVV10": -0.65, "rev-vdW-DF2": -0.53, "RPBE-D3": -0.56, "HSE06-D3": -0.64, "ωB97M-V": -0.58}, {"member": "H2O2", "note": "0.7 per nm²; O bonded to the surface's Mg at 2.35 Å, hydrogen-bonded", "r²SCAN+rVV10": -1.07, "rev-vdW-DF2": -0.89, "RPBE-D3": -0.89, "HSE06-D3": -1.02, "ωB97M-V": -0.89}, {"member": "O2", "note": "0.7 per nm²; O partly bonded to the surface's Mg at 2.57 Å; its class is unchecked against measurements", "r²SCAN+rVV10": -0.16, "rev-vdW-DF2": -0.1, "RPBE-D3": -0.09, "HSE06-D3": -0.13, "ωB97M-V": -0.13}, {"member": "O3", "note": "0.7 per nm²; O bonded to the surface's Mg at 2.16 Å; its own record has a doubt", "r²SCAN+rVV10": -0.92, "rev-vdW-DF2": -0.84, "RPBE-D3": -0.68, "HSE06-D3": -0.42}, {"member": "N2O", "note": "0.7 per nm²; O partly bonded to the surface's Mg at 2.49 Å", "r²SCAN+rVV10": -0.33, "rev-vdW-DF2": -0.22, "RPBE-D3": -0.24, "HSE06-D3": -0.35, "ωB97M-V": -0.34}, {"member": "CO2", "note": "0.7 per nm²; C bonded to the surface's O at 1.43 Å", "r²SCAN+rVV10": -0.8, "rev-vdW-DF2": -0.55, "RPBE-D3": -0.31, "HSE06-D3": -0.87, "ωB97M-V": -0.75}], "agreement": {"margin": 0.05, "all methods": {"on_each_member's_sign": {"agree": 6, "disagree": 0}, "on_each_pair's_order": {"agree": 11, "disagree": 3, "too_close_to_tell": 1}}, "rev-vdW-DF2 against r²SCAN+rVV10": {"on_each_member's_sign": {"agree": 6, "disagree": 0}, "on_each_pair's_order": {"agree": 13, "disagree": 0, "too_close_to_tell": 2}, "mean_difference": 0.133, "mean_absolute_difference_as_percent_of_the_mean_size": 20.4, "mean_absolute_difference_in_changes_between_members_as_percent_of_their_mean_size": 19.5}, "RPBE-D3 against r²SCAN+rVV10": {"on_each_member's_sign": {"agree": 6, "disagree": 0}, "on_each_pair's_order": {"agree": 14, "disagree": 1}, "mean_difference": 0.193, "mean_absolute_difference_as_percent_of_the_mean_size": 29.5, "mean_absolute_difference_in_changes_between_members_as_percent_of_their_mean_size": 40.8}, "HSE06-D3 against r²SCAN+rVV10": {"on_each_member's_sign": {"agree": 6, "disagree": 0}, "on_each_pair's_order": {"agree": 13, "disagree": 2}, "mean_difference": 0.0833, "mean_absolute_difference_as_percent_of_the_mean_size": 17.3, "mean_absolute_difference_in_changes_between_members_as_percent_of_their_mean_size": 47.6}, "ωB97M-V against r²SCAN+rVV10": {"on_each_member's_sign": {"agree": 5, "disagree": 0}, "on_each_pair's_order": {"agree": 10, "disagree": 0}, "mean_difference": 0.064, "mean_absolute_difference_as_percent_of_the_mean_size": 11.3, "mean_absolute_difference_in_changes_between_members_as_percent_of_their_mean_size": 18.3}}}]}